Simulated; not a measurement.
{"property": "ideal tensile strength", "host": "Bi2O2Se", "host_structure": "anti-ThCr2Si2-type", "load": "tension along [1 0 0]", "series": ["Ideal strengths of anti-ThCr2Si2-type Bi2O2Se", "The ideal strength of anti-ThCr2Si2-type crystals in tension along [1 0 0]"], "definition": "The crystal is stretched along [1 0 0], which is z, with its atoms and the other five stresses relaxed. The x axis is along [0 1 0]. The ideal strength is the first peak of the true stress against the engineering strain, along a path that keeps the cell's periodicity and the symmetry that the load leaves. It is an upper bound for a crystal with no defects, and real ones usually fail far below it.", "method": "r²SCAN, PBEsol and RPBE each relaxed the crystal and followed its own path, in VASP 6.6.1 (a patched build), in a cell of 5 atoms with 256 k-points and Gaussian smearing of 0.07 eV. All values are from plane waves to 600 eV and the PAW datasets Bi_d_GW, O_GW_new and Se_GW. Stresses were corrected for the basis's Pulay stress. An optimiser of ours relaxed whatever the load's symmetry leaves free, until what was left should change the stress by about 1% or 0.02 GPa, though a point, even the peak, can be some 6% high where the crystal is about to give way. The highest point was then nudged, within that symmetry, and relaxed again more tightly. A fall of under 2% or 0.03 GPa isn't counted as a peak. The peak is the highest calculated point, so its strain can be off by half a step, and its stress can be about 2% low. HSE06 is a single point at r²SCAN's peak, on 32 k-points. Its stress is the slope of its energy along that path, with r²SCAN's change to the finer mesh added, so it only estimates its own peak. The runs had no spin, and at the highest stress a start from parallel moments found no lower state. r²SCAN's path was tested near its highest stress, and further back if it was unstable there. The test took the phonons by finite displacements (Phonopy), at the 4 wavevectors of a supercell of 20 atoms with 18 k-points, and long waves in every direction from the elastic constants under that stress. It misses instabilities at other wavevectors, and any that has healed by that strain. Wavevectors are in the conventional cell's reciprocal vectors. A long wave's stiffness isn't given where a phonon at Γ is imaginary. Gaps are those on the k-mesh. There is no spin–orbit coupling, zero-point motion or temperature.", "known_errors": "On the cases calculated so far, the main method missed its check against published measurements, most of them taken from abstracts or at second hand: the limit in tension should be at least the strength of the best whiskers, nanowires and sheets, and was 2.4 times that at the median of 31 axes. But it was over 10% below in 5, mostly fcc metals along [1 1 0], whose measurements are themselves doubtful. Over all, the order was right in 84% of the pairs whose measurements differ by over 30%. In a sample of cases, a finer k-mesh with less smearing moved most peaks by under 1%, but several metals' by up to 7%. Where a curve pauses, the mesh can also decide whether that pause counts as the first peak, and so change the value severalfold. Single points in a second code, our DFT code, on the same structures gave most peak stresses within 2%, and all over 1 GPa within 6%. Where PBEsol's peak was estimated in the same way as HSE06's, as a test, it missed that functional's own by 1% at the median, but by over 10% in a few cases.", "peak_stress_GPa": {"r2SCAN": 18.3, "PBEsol": 18.1, "RPBE": 14.1, "HSE06": 18.8}, "agreement": "The methods span 4.7 GPa, or 27% of their mean size.", "strain_at_the_peak_percent": {"r2SCAN": 25.0, "PBEsol": 30.0, "RPBE": 25.0}, "how_the_path_ends": {"r2SCAN, PBEsol and RPBE": "The stress passes through a smooth peak."}, "earlier_instability": "In r²SCAN the path becomes unstable at about 0.32% strain and 0.4 GPa, which is 2% of its highest stress, by a soft phonon at Γ. Beyond that the crystal would leave this path. It may fail there, or turn into a less symmetric form that carries more, which wasn't followed.", "peak_stress_over_modulus_under_this_load_r2SCAN": 0.143, "unstrained_crystal": {"space_group": "I4/mmm (139)", "conventional_cell_to_which_the_indices_refer": {"r2SCAN": {"a_ang": 3.895, "c_ang": 12.293}, "PBEsol": {"a_ang": 3.875, "c_ang": 12.157}, "RPBE": {"a_ang": 3.961, "c_ang": 12.577}}, "modulus_under_this_load_from_the_elastic_constants_r2SCAN_GPa": 128, "the_same_from_a_parabola_through_the_path's_first_three_points_r2SCAN_GPa": 129, "structure_r2SCAN": {"cell_ang": [[1.947, 6.146, -1.947], [-1.947, 6.146, 1.947], [1.947, -6.146, 1.947]], "atoms_ang": ["Bi 0.000 4.333 0.000", "Bi 0.000 7.960 0.000", "O 1.947 3.073 0.000", "O 0.000 3.073 1.947", "Se 0.000 0.000 0.000"]}}, "path_r2SCAN": {"columns": ["strain_percent", "stress_GPa", "energy_meV_per_atom", "volume_change_percent", "strain_along_x_percent", "strain_along_y_percent", "the_Se–Se_bond_that_stretches_most_ang", "gap_eV"], "rows": ["0.0 | -0.01 | 0.0 | 0.0 | 0.0 | 0.0 | 3.895 | 0.83", "1.0 | 1.26 | 0.7 | 0.4 | -0.4 | -0.2 | 3.933 | 0.73", "2.5 | 3.12 | 4.5 | 1.0 | -0.9 | -0.5 | 3.992 | 0.57", "5.0 | 6.07 | 17.6 | 2.0 | -1.8 | -1.0 | 4.089 | 0.31", "7.5 | 8.77 | 38.5 | 3.1 | -2.6 | -1.5 | 4.187 | 0.0", "10.0 | 11.2 | 66.3 | 4.3 | -3.3 | -2.0 | 4.284 | 0.0", "12.5 | 13.5 | 100.3 | 5.4 | -3.9 | -2.5 | 4.381 | 0.0", "15.0 | 15.2 | 139.2 | 6.8 | -4.4 | -2.8 | 4.479 | 0.0", "17.5 | 16.3 | 181.7 | 8.2 | -4.9 | -3.2 | 4.576 | 0.0", "20.0 | 17.4 | 226.6 | 9.5 | -5.4 | -3.5 | 4.673 | 0.0", "22.5 | 18.2 | 273.7 | 10.9 | -5.9 | -3.8 | 4.771 | 0.0", "25.0 | 18.3 | 321.5 | 12.4 | -6.5 | -3.9 | 4.868 | 0.0", "27.5 | 18.3 | 369.3 | 13.8 | -7.0 | -4.0 | 4.966 | 0.0", "30.0 | 18.2 | 416.3 | 15.2 | -7.5 | -4.2 | 5.063 | 0.0", "32.5 | 17.4 | 462.1 | 17.0 | -8.6 | -3.4 | 5.16 | 0.0"]}, "tests_of_stability_r2SCAN": {"columns": ["strain_percent", "lowest_phonon"], "rows": ["1.0 | 0.76i THz at Γ", "2.5 | 1.37i THz at Γ", "5.0 | 2.07i THz at Γ", "10.0 | 2.99i THz at Γ", "15.0 | 3.94i THz at Γ", "22.5 | 5.00i THz at Γ"]}, "path_PBEsol_strain_percent_and_stress_GPa": "0.0 0.01; 1.0 1.2; 2.5 2.94; 5.0 5.67; 7.5 8.32; 10.0 10.8; 12.5 12.9; 15.0 14.4; 17.5 15.8; 20.0 16.9; 22.5 17.7; 25.0 17.9; 27.5 18.1; 30.0 18.1; 32.5 17.7", "path_RPBE_strain_percent_and_stress_GPa": "0.0 -0.01; 1.0 1.06; 2.5 2.59; 5.0 4.94; 7.5 7.17; 10.0 9.06; 12.5 10.7; 15.0 11.9; 17.5 12.9; 20.0 13.6; 22.5 14.0; 25.0 14.1; 27.5 13.9; 30.0 13.3", "at_the_highest_stress_r2SCAN": {"space_group": "Immm (71)", "stresses_xx_yy_zz_yz_xz_xy_GPa_tension_positive": [0.0, 0.0, 18.3, 0.0, 0.0, 0.0], "bonds_in_the_cell_with_their_lengths_unstrained_and_here_ang": ["1 Se–Se: 3.89 to 4.87", "4 Bi–O: 2.32 to 2.66", "4 O–O: 2.75 to 3.05", "8 Bi–Se: 3.30 to 3.52", "4 Bi–O: 2.32 to 2.22", "1 Se–Se: 3.89 to 3.64"], "structure": {"cell_ang": [[1.821, 5.91, -2.434], [-1.821, 5.91, 2.434], [1.821, -5.91, 2.434]], "atoms_ang": ["Bi 0.000 4.126 0.000", "Bi 0.000 7.694 0.000", "O 1.821 2.862 0.000", "O 0.000 3.047 2.434", "Se 0.000 0.000 0.000"]}}, "gaps_there_on_HSE06's_mesh_eV": {"HSE06": 0.0, "r2SCAN": 0.0}, "run_times": ["r²SCAN relaxation of the crystal, in VASP (5 atoms): 398 s on 16 vCPUs (AMD EPYC).", "r²SCAN relaxations along the path, in VASP (5 atoms): 1,320 s on 16 vCPUs (AMD EPYC).", "r²SCAN single point at the peak, and a trial of moments, in VASP (5 atoms): 328 s on 16 vCPUs (AMD EPYC).", "HSE06 single point at the peak, in VASP (5 atoms): 661 s on 32 vCPUs (AMD EPYC).", "r²SCAN single point at the peak, in VASP (5 atoms): 32 s on 16 vCPUs (AMD EPYC).", "r²SCAN phonons and stiffness of the unstrained crystal, in VASP (20 atoms): 1,298 s on 32 vCPUs (AMD EPYC).", "r²SCAN phonons and stiffness of the strained crystal, in VASP, 6 runs (20 atoms): 726 to 1,074 s each on 32 vCPUs (AMD EPYC, Intel Xeon).", "PBEsol relaxation of the crystal, in VASP (5 atoms): 59 s on 16 vCPUs (Intel Xeon).", "PBEsol relaxations along the path, in VASP (5 atoms): 676 s on 16 vCPUs (AMD EPYC).", "RPBE relaxation of the crystal, in VASP (5 atoms): 72 s on 16 vCPUs (Intel Xeon).", "RPBE relaxations along the path, in VASP (5 atoms): 824 s on 16 vCPUs (Intel Xeon)."]}